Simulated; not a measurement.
{"material": "amorphous Si₉₄Y₆ oxide", "family": "silicate, aluminate and oxynitride glasses", "design": {"Al": 0, "Mg": 0, "Sr": 0, "La": 0, "Y": 6, "Sc": 0, "Ta": 0, "Ti": 0, "nitrogen": 0}, "nominal_atomic_percent": {"Si": 31.65, "Y": 2.02, "O": 66.33}, "method": "One small cell of this glass, which a learned potential quenched from the melt. r²SCAN in the DFT code relaxed the atoms without spin, in a cell whose volume the potential had set, and HSE06 was run on the result. A gap lies between a cell's highest filled and lowest empty levels at Γ, so tail and defect states count. The formation energy is from the elements' crystals and O₂ and N₂ molecules, with no correction. The quench is many orders of magnitude faster than any real melt's, and the glass has no hydrogen or pores, so a deposited film may be denser or lighter. This composition may crystallise or unmix when it is really melted.", "check_against_measurements": "None of these values has been checked against measurements.", "atoms_in_the_cell": {"O": 53, "Si": 25, "Y": 2}, "shows_crystalline_order": false, "formation_energy_ev_per_atom": -2.951, "r2scan_gap_ev": 4.639, "hse06_gap_ev": 5.709, "relaxation": {"converged": true, "steps": 6, "energy_change_ev": -0.083, "largest_force_left_ev_per_angstrom": 0.058}, "structure_from_the_learned_potential": {"cubic_cell_side_angstrom": 10.685, "positions_angstrom": {"O": [[0.456, 3.619, 3.397], [8.347, 8.829, 7.076], [1.392, 5.251, 5.107], [0.951, 0.142, 4.933], [10.167, 7.105, 6.968], [0.927, 8.806, 0.706], [9.782, 2.136, 9.381], [3.589, 9.194, 0.586], [0.498, 4.84, 7.519], [9.228, 1.09, 2.965], [7.979, 0.053, 5.243], [8.827, 3.797, 0.772], [4.414, 2.166, 7.61], [1.621, 3.034, 1.14], [8.343, 5.396, 7.707], [2.519, 7.176, 2.563], [7.436, 7.121, 2.796], [9.633, 10.56, 0.249], [2.704, 2.154, 3.352], [3.768, 10.529, 8.47], [5.696, 0.027, 0.611], [4.068, 2.108, 0.705], [4.645, 2.794, 5.103], [10.301, 6.12, 3.289], [9.236, 8.158, 1.235], [6.037, 10.174, 6.989], [9.919, 8.406, 9.301], [7.388, 9.826, 2.725], [3.135, 4.229, 6.818], [10.217, 1.541, 6.752], [5.92, 7.984, 0.932], [2.32, 8.671, 5.098], [2.948, 4.651, 2.94], [4.268, 8.381, 6.887], [8.202, 0.486, 7.959], [2.072, 9.847, 2.783], [2.473, 2.117, 9.349], [4.988, 6.155, 2.622], [0.21, 9.69, 7.222], [2.033, 1.02, 7.035], [6.908, 4.014, 9.449], [5.436, 8.893, 9.304], [3.688, 0.252, 4.663], [2.347, 6.717, 7.001], [5.88, 4.273, 7.021], [9.57, 4.855, 5.463], [6.59, 2.57, 0.915], [3.826, 6.575, 4.83], [8.112, 2.91, 7.341], [6.683, 5.355, 0.913], [1.866, 0.557, 0.62], [5.247, 1.428, 2.895], [9.392, 9.046, 3.671]], "Si": [[9.145, 1.816, 7.974], [3.168, 1.302, 8.119], [4.121, 1.703, 4.028], [3.522, 6.159, 3.252], [0.641, 0.42, 6.518], [4.887, 9.488, 7.894], [3.229, 7.592, 5.956], [5.183, 9.217, 0.191], [1.936, 3.432, 2.737], [2.546, 1.991, 0.253], [7.308, 3.957, 0.35], [0.003, 4.941, 4.28], [2.313, 10.143, 4.392], [2.205, 9.758, 1.135], [9.833, 8.526, 7.663], [9.772, 5.525, 6.948], [7.278, 4.158, 7.892], [10.044, 9.066, 0.087], [1.855, 5.205, 6.667], [4.546, 3.43, 6.61], [5.462, 1.498, 1.281], [7.629, 10.257, 6.772], [8.522, 10.587, 3.713], [8.268, 8.463, 2.535], [6.244, 6.625, 1.774]], "Y": [[0.588, 7.874, 2.901], [9.827, 1.924, 0.906]]}}, "structure_relaxed_by_dft": {"cubic_cell_side_angstrom": 10.685, "positions_angstrom": {"O": [[0.493, 3.597, 3.418], [8.339, 8.792, 7.059], [1.39, 5.298, 5.097], [0.965, 0.148, 4.928], [10.179, 7.088, 6.961], [0.91, 8.832, 0.687], [9.788, 2.155, 9.368], [3.571, 9.243, 0.605], [0.516, 4.829, 7.497], [9.258, 1.079, 2.969], [8.004, 0.03, 5.245], [8.785, 3.801, 0.786], [4.406, 2.183, 7.62], [1.638, 3.056, 1.151], [8.366, 5.367, 7.715], [2.492, 7.156, 2.632], [7.436, 7.131, 2.768], [9.595, 10.581, 0.241], [2.728, 2.137, 3.345], [3.782, 10.544, 8.471], [5.709, 0.028, 0.628], [4.055, 2.067, 0.722], [4.634, 2.787, 5.113], [10.308, 6.056, 3.244], [9.219, 8.169, 1.201], [6.056, 10.174, 7.01], [9.913, 8.422, 9.279], [7.399, 9.851, 2.712], [3.15, 4.254, 6.789], [10.223, 1.554, 6.739], [5.89, 8.0, 0.951], [2.35, 8.675, 5.11], [2.981, 4.647, 2.975], [4.277, 8.39, 6.914], [8.258, 0.445, 7.963], [2.037, 9.833, 2.788], [2.461, 2.104, 9.364], [4.984, 6.187, 2.646], [0.194, 9.68, 7.178], [2.033, 1.019, 7.038], [6.908, 4.01, 9.441], [5.43, 8.902, 9.323], [3.699, 0.24, 4.654], [2.348, 6.733, 7.011], [5.888, 4.269, 7.014], [9.58, 4.844, 5.454], [6.566, 2.582, 0.909], [3.841, 6.564, 4.872], [8.099, 2.874, 7.339], [6.639, 5.369, 0.891], [1.817, 0.581, 0.64], [5.27, 1.43, 2.91], [9.395, 9.026, 3.635]], "Si": [[9.154, 1.806, 7.972], [3.16, 1.308, 8.129], [4.137, 1.696, 4.032], [3.526, 6.162, 3.299], [0.631, 0.419, 6.508], [4.9, 9.501, 7.91], [3.242, 7.596, 5.976], [5.166, 9.233, 0.209], [1.965, 3.433, 2.756], [2.538, 1.99, 0.272], [7.282, 3.972, 0.345], [0.016, 4.925, 4.278], [2.318, 10.129, 4.386], [2.172, 9.781, 1.146], [9.828, 8.512, 7.643], [9.783, 5.505, 6.942], [7.287, 4.139, 7.886], [10.012, 9.1, 0.063], [1.861, 5.225, 6.654], [4.55, 3.438, 6.615], [5.462, 1.498, 1.292], [7.654, 10.235, 6.775], [8.548, 10.577, 3.709], [8.251, 8.482, 2.506], [6.231, 6.632, 1.78]], "Y": [[0.536, 7.824, 2.816], [9.815, 1.953, 0.892]]}}, "run_times": ["a learned potential's quench at 7 K/ps in LAMMPS, 4 melts to a run, 4 runs (401 atoms): 3,328 to 3,912 s each on 4 vCPUs (AMD EPYC, Intel Xeon).", "a learned potential's quench of 6 small cells in LAMMPS (80 atoms): 222 s on 4 vCPUs (AMD EPYC).", "r²SCAN relaxation, 6 runs (80 atoms): 29 to 100 s each on 16 vCPUs (AMD EPYC, Intel Xeon).", "r²SCAN single point, 6 runs (80 atoms): 5 to 16 s each on 16 vCPUs (AMD EPYC, Intel Xeon).", "HSE06 single point, 6 runs (80 atoms): 12 to 25 s each on 16 vCPUs (AMD EPYC, Intel Xeon)."]}